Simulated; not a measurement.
{"property": "nucleation of a metal on a surface: a small cluster, flat against heaped", "metal": "Cu", "atoms": 3, "substrate": "bare TiN(100)", "series": ["Cu clusters on bare TiN(100), by the number of atoms", "Clusters of 3 atoms on bare TiN(100), by the metal", "Clusters of 3 Cu atoms, by the substrate"], "slab": "The slab was cut from the bulk crystal, with 4 atomic layers. The lowest 2 are held at the bulk's places. Its cell has 104 atoms. ", "method": "Plane-wave PAW DFT, with a dipole correction, a 3×3 k-mesh and 0.15 eV of Gaussian smearing, from which the energies are extrapolated to none. r²SCAN+rVV10 (cutoff 510 eV) chose the structures. RPBE (510 eV) and PBEsol (510 eV) relaxed those again wherever they give a value, with no wider search. All are on r²SCAN+rVV10's lattice. In the DFT code each final energy had a search for lower electronic states with collinear spins, which doesn't try every magnetic order. There is no spin–orbit, zero-point or thermal term, and no vibrations were calculated. The free atom is in each method's lowest state, which needn't be the real atom's.", "search": "The learned potentials PET-MAD-S v1.6.0 and PET-OMat-S v1.0.0 (with D3) and a third one relaxed 370 random, grown and altered starts, and any that split or came within 4.3 Å of its periodic image was dropped. r²SCAN+rVV10 at 450 eV on a 2×2 k-mesh shifted off Γ began to relax 17 of their low structures, and went on with 6, of which 3 had the full settings. A potential also chose some of the relaxations' steps, but every structure here ends on DFT's own forces (at most 0.06 eV/Å, or 0.08 in the other relaxed methods).", "definitions": "A cluster is heaped if an atom sits on top of others, or stands over 1.2 Å above one and clearly further from the slab, so an upright one counts. Any other is called flat, and can be tilted, puckered or even three-dimensional. Either may be a saddle. One under which a bond of the slab has parted counts apart, as reacted. Reactions, alloying and defects weren't searched for. But for their difference, the energies are of the lower of flat and heaped, and a positive binding is a gain.", "known_errors": "This method missed our own marks against measurements. In r²SCAN+rVV10, dimers' binding on metals had a median error of 47% (0.09 eV; always guessing the measured median gives 34%), too strong in 6 of 14, with the right sign in 10 of 11 changes over 0.1 eV. Lone atoms' binding, nearly all on metals, had a median error of 26% (0.53 eV; always guessing the measured median gives 15%), too strong in 21 of 26, with the right sign in 48 of 62 changes over 0.1 eV. Whether the flat cluster of six is the lower gave the observed wetting in 50 of 59 pairs, and wrongly said 'wets' in 9 and 'does not wet' in 0, while guessing that metals alone are wetted gets 50. No nitride, silica or passivated face was among these. A search of twice the effort from another seed, on 25 random pairs of this sort, ended over 0.1 eV lower for 8 of 129 structures and as much higher for 1 (by at most 1.2 eV, or 11% of that one's binding against free atoms). It found 6 forms that the first hadn't, and missed 3. With a denser mesh (and a metal one layer thicker) or a wider sheet, the binding per atom of 12 clusters of four against free atoms moved by at most 0.09 eV (2%). Heaped less flat moved by at most 0.11 eV (10% of its mean size), but for one case whose new search missed the lowest heap, by 2.0 eV.", "energies_eV": {"heaped less flat, for the whole cluster (positive if flat is lower)": {"r²SCAN+rVV10": 0.15, "RPBE": -0.1, "PBEsol": 0.07}, "binding per atom, against lone adatoms": {"r²SCAN+rVV10": 0.71, "RPBE": 0.51, "PBEsol": 0.72}, "binding of the last atom, against a lone adatom": {"r²SCAN+rVV10": 1.0, "RPBE": 0.8, "PBEsol": 0.98}, "energy per atom over the bulk metal": {"r²SCAN+rVV10": 1.47, "RPBE": 1.23, "PBEsol": 1.44}, "binding per atom, against free atoms": {"r²SCAN+rVV10": 2.66, "RPBE": 1.81, "PBEsol": 2.64}}, "agreement_on_the_sign": {"heaped less flat, for the whole cluster (positive if flat is lower)": "the methods disagree", "binding per atom, against lone adatoms": "all 3 methods agree"}, "structures_in_r²SCAN+rVV10": {"surface_cell_ang": [[10.77, 0.0], [0.0, 10.77]], "flat": {"shape": "a line", "raised_atoms": 0, "distances_between_neighbours_ang": [2.35, 2.35], "each_atom's_nearest_in_the_slab_ang": ["N 1.99", "N 2.02", "N 2.02"], "heights_over_the_clean_slab's_highest_atom_but_H_ang": [1.87, 1.87, 1.87], "largest_move_of_a_slab_atom_but_H_ang": 0.12, "bader_charge_e": -0.33, "atoms'_Hirshfeld_moments_muB": [0.0, 0.0, 0.0], "moment_of_the_cell_muB": 0.0, "work_function_eV": 3.87, "binding_within_the_cluster_lifted_off_and_frozen_eV": 3.43, "binding_of_that_frozen_cluster_to_the_slab_eV": 4.56, "distance_to_its_periodic_image_ang": 7.3, "atoms_from_its_middle_ang": ["Cu 0.00 0.00 0.00", "Cu -1.31 -1.95 0.00", "Cu 1.31 1.95 0.00"], "nearest_slab_atoms_ang": ["N 0.00 0.00 -1.99", "N 1.69 2.54 -1.89", "N -1.69 -2.54 -1.89", "Ti -2.11 -0.38 -1.96", "Ti 2.11 0.38 -1.96", "Ti -0.45 2.10 -1.96", "Ti 0.45 -2.10 -1.96", "Ti 3.75 2.90 -2.02", "Ti -3.75 -2.91 -2.02", "Ti 1.25 4.58 -2.02", "Ti -1.25 -4.58 -2.02"]}, "heaped": {"shape": "planar", "raised_atoms": 1, "distances_between_neighbours_ang": [2.28, 2.28, 2.39], "each_atom's_nearest_in_the_slab_ang": ["N 1.86", "N 1.86", "N 4.07"], "heights_over_the_clean_slab's_highest_atom_but_H_ang": [1.81, 1.81, 3.74], "largest_move_of_a_slab_atom_but_H_ang": 0.11, "bader_charge_e": -0.03, "atoms'_Hirshfeld_moments_muB": [0.0, 0.0, 0.0], "moment_of_the_cell_muB": 0.0, "work_function_eV": 3.2, "binding_within_the_cluster_lifted_off_and_frozen_eV": 3.97, "binding_of_that_frozen_cluster_to_the_slab_eV": 3.87, "distance_to_its_periodic_image_ang": 8.9, "atoms_from_its_middle_ang": ["Cu -0.63 -1.02 -0.64", "Cu 0.71 0.96 -0.64", "Cu -0.08 0.06 1.29"], "nearest_slab_atoms_ang": ["N 0.90 1.24 -2.47", "N -0.79 -1.31 -2.47", "Ti -1.28 0.86 -2.58", "Ti 1.38 -0.93 -2.58", "Ti -2.89 -1.70 -2.58", "Ti 0.47 3.33 -2.59", "Ti 2.99 1.63 -2.58", "Ti -0.36 -3.40 -2.59"]}}, "lone_adatom": {"binding_against_the_free_atom_eV": {"r²SCAN+rVV10": 1.95, "RPBE": 1.3, "PBEsol": 1.92}, "in_r²SCAN+rVV10": {"each_atom's_nearest_in_the_slab_ang": ["N 1.99"], "heights_over_the_clean_slab's_highest_atom_but_H_ang": [1.87], "largest_move_of_a_slab_atom_but_H_ang": 0.08, "bader_charge_e": -0.27, "atoms'_Hirshfeld_moments_muB": [0.0], "moment_of_the_cell_muB": 0.0, "work_function_eV": 3.49}}, "free_atom's_unpaired_electrons": {"r²SCAN+rVV10": 1.0, "RPBE": 1.0, "PBEsol": 1.0}, "bulk_metal_cohesive_energy_eV": {"r²SCAN+rVV10": 4.14, "RPBE": 3.04, "PBEsol": 4.08}, "clean_slab_in_r²SCAN+rVV10": {"work_function_eV": 2.77}, "other_runs": "Those of the lone adatom, the clean slab and the other references are in this pair's record of two atoms, and each smaller cluster's in its own.", "run_times": ["relaxations with a learned potential, and not DFT, 4 runs (107 atoms): 1 to 14 s each on one shared H100.", "search for a cluster's structures on the learned potential PET-MAD-S v1.6.0 (107 atoms): 496 s on 8 vCPUs (AMD EPYC).", "search for a cluster's structures on the learned potential PET-OMat-S v1.0.0 (107 atoms): 251 s on 8 vCPUs (AMD EPYC).", "r²SCAN+rVV10 points of a first look at a cluster, in the DFT code, 7 runs (107 atoms): 74 to 104 s each on 8 vCPUs (AMD EPYC).", "r²SCAN+rVV10 points of a first look at a cluster (first steps chosen on PET-MAD-S v1.6.0, corrected to them), in the DFT code, 5 runs (107 atoms): 79 to 87 s each on 8 vCPUs (AMD EPYC).", "r²SCAN+rVV10 points of a first look at a cluster (first steps chosen on PET-OMat-S v1.0.0, corrected to them), in the DFT code, 5 runs (107 atoms): 77 to 84 s each on 8 vCPUs (AMD EPYC).", "r²SCAN+rVV10 points that relax a cluster (first steps chosen on PET-MAD-S v1.6.0, corrected to them), in the DFT code (107 atoms): 240 s on 8 vCPUs (AMD EPYC).", "r²SCAN+rVV10 points that relax a cluster, with the search for lower states (first steps chosen on PET-MAD-S v1.6.0, corrected to them), in the DFT code, 2 runs (107 atoms): 337 to 361 s each on 32 vCPUs (AMD EPYC).", "r²SCAN+rVV10 points that relax a cluster, with the search for lower states (first steps chosen on PET-OMat-S v1.0.0, corrected to them), in the DFT code (107 atoms): 471 s on 32 vCPUs (AMD EPYC).", "RPBE points that relax a cluster, with the search for lower states (first steps chosen on PET-MAD-S v1.6.0, corrected to them), in the DFT code (107 atoms): 236 s on 32 vCPUs (AMD EPYC).", "PBEsol points that relax a cluster, with the search for lower states (first steps chosen on PET-MAD-S v1.6.0, corrected to them), in the DFT code (107 atoms): 213 s on 32 vCPUs (AMD EPYC).", "r²SCAN+rVV10 single points of a cluster lifted off its slab, with the search for lower states, in the DFT code, 2 runs (3 atoms): 44 to 50 s each on 8 vCPUs (AMD EPYC).", "RPBE points that relax a cluster, with the search for lower states (first steps chosen on PET-OMat-S v1.0.0, corrected to them), in the DFT code (107 atoms): 289 s on 32 vCPUs (AMD EPYC).", "PBEsol points that relax a cluster, with the search for lower states (first steps chosen on PET-OMat-S v1.0.0, corrected to them), in the DFT code (107 atoms): 296 s on 32 vCPUs (AMD EPYC)."]}